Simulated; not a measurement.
{"subject": "A substitution in water: the Si–O bond of Si(CH₃)₂(OH)–OH, attacked in water by water, with 3 further water molecules", "context": "The cluster is a free molecule that stands for one site of a low-k organosilicate, with no lattice to hold it. The etchant is met in rinses and every aqueous bath. Clusters and etchants are crossed systematically, so this needn't be a workable etch, and one step's rate isn't a film's etch rate.", "cluster_smiles": "C[Si:1](C)(O)[OH:2]", "etchant_smiles": "[OH2:3]", "numbered_atoms": "1 is the centre, 2 leaves it, and 3 or an atom like it attacks. Protons on N, O, S and halogens are free to move, so the names are of the starting forms.", "total_charge": 0, "method": {"search": "A learned potential (OrbMol-v2), with a correction for the solvent that we fitted to DFT, searched at random for the complexes, intermediates and saddles, with protons passing directly or by way of the other molecules. It kept only paths on which the named etchant breaks the named bond, though a water may bind the centre too, and which leave the cluster's other bonds whole. So an attack by another of the molecules, on another bond or on a capping group may be faster. Most of that search ran on a quicker network that we taught to copy the potential, which then refined the lowest. All structures are closed shells, so no path by way of radicals, or of the solid's own electrons and holes, was searched.", "structures_and_vibrations": "B3LYP-D4 in PySCF, in a C-PCM continuum of water with SMD's radii (but at least 2 Å for metals), then converged the lowest candidates, followed each saddle downhill to both its ends by relaxations in short steps, and gave the vibrations, by differences of its forces. Its basis is def2-SVP on H to F, and def2-TZVP on heavier atoms without the main groups' f functions, with diffuse functions on N, chalcogens and halogens. Every structure, vibration and energy here is from DFT or beyond. ", "energies": "Final energies are single points by PySCF, in the def2-TZVPD basis with density fitting, in SMD's continuum of water at 25 °C, with SMD18's radii for Br and I and at least 2 Å for each metal. Elements past Kr have def2's scalar-relativistic core potentials, and there is no other relativity, no spin–orbit coupling and no counterpoise correction. The second continuum is C-PCM, with 1.2 times the van der Waals radii (1.32 Å for H, and at least 2.4 Å for metals) and no surface tensions. The values in a vacuum are on the same structures. There most ions with two or more negative charges don't bind their last electrons, which only the basis holds in. CCSD(T) is a composite estimate of its basis limit in a vacuum, with ωB97M-V's solvation energy added: Hartree–Fock in quadruple zeta, MP2's correlation extrapolated from triple and quadruple zeta (both by PySCF), and Psi4's DLPNO-CCSD(T) less its local MP2 in triple zeta, with its normal cut-offs, but for a tight one on pairs and looser ones on triples. The bases are jun-cc-pV(n+d)Z for H, B to F and Al to Cl, cc-pwCVnZ for the d block, and aug-cc-pwCVnZ less its highest diffuse shell for the heavier p block, with core potentials from Cu on. The d block's outer cores and the heavier p block's d shells are correlated, and other cores are frozen. On 14 small reactions of ours, the local approximation was 0.014 eV (0.6% of their mean size) from canonical CCSD(T) on average, and at most 0.04 eV (3%), and bound every complex a little too weakly.", "charges_and_bond_orders": "Charges, Wiberg's bond orders (both in intrinsic atomic orbitals) and frontier levels are ωB97M-V's in SMD. Atoms are numbered by their lines in that point's own structure, and angles are in degrees.", "free_energies": "A free energy adds to each method's energy the zero-point and thermal terms of a rigid rotor and harmonic oscillator, with Grimme's free-rotor entropy for soft modes, at 1 mol/L. Each state is the lowest arrangement that was found for it, with no symmetry number or entropy of conformers, so values are for one bond. Changes of conformer and of hydrogen bonds, the moves of protons away from an intermediate's centre or within the reactants' and products' complexes, and a metal's uptake of water are all taken to be fast.", "barriers_and_rates": "The barrier is the largest rise in free energy along the path, from the separate reactants, their complex, or any intermediate that is reached before that rise's top. B3LYP-D4, with estimated thermal terms, judges which minima off the path are so reached. But where such a minimum seemed deep enough to raise the barrier, and its way in lay within about 30 kJ/mol of that top, ωB97M-V at 25 °C settles it for all methods. Every method's barrier is along the path that is lowest by ωB97M-V, which needn't be its own lowest. Rates are Eyring's, with no tunnelling or recrossing. The continuum is that of pure water at 25 °C at every temperature, which is a rough stand-in for a hot or concentrated bath, and its own entropy is counted in the energy. Bringing molecules together costs a gas's entropy here, so a barrier from the separate reactants probably grows too fast with temperature, by roughly 15 kJ/mol in 100 K, and these rates give no reliable activation energy."}, "known_errors": "These calculations missed their check against measurements, in every method. On 31 measured rates of molecules in water, ωB97M-V's barriers are 13 kJ/mol (17%) off on average, which is over a hundredfold in rate. It orders 49 of 53 clearly different pairs of molecules' rates rightly, but its differences are about as far off as the measured ones are large. Against 19 etch rates of Si, Ge and their compounds, each taken as one site's barrier, it's 27 kJ/mol (30%) off, and orders only 16 of 21 clear pairs rightly, so it doesn't predict selectivities. Its 22 activation energies are 30 kJ/mol (51%) too low on average. No molecule tested an oxidation, fluoride's attack on Si, or any bond of Si or Ge but Si–O, and nothing tested HfO₂, ZrO₂, a low-k film or any III–V compound but AlN. For Si–O bonds, ωB97M-V's barriers are 13 kJ/mol (19%) too high on average for four methylsiloxanes with H₃O⁺ and OH⁻, but 30 (30%) too low against six etch rates of silica. In our own tests, three new searches in place of the one, with an earlier and less thorough way of following them up, moved 102 barriers by 4 kJ/mol (6%) on average, 13 of them by over 10, and by at most 26. Converging and vibrating the structures again in a triple-zeta basis on every atom moved 21 smaller cases' barriers by 1.2 kJ/mol (1.4%) on average, and by at most 4. The forces leave out the grid's response. Adding it, on a finer grid, moved 34 structures' free energies by 0.3 kJ/mol on average (0.4% of a typical barrier), and by at most 3.", "separate_reactants": {"about": "The zero of every level is the cluster alone at 1 mol/L, and the etchant together with its waters at 13.8 mol/L, which is pure water's 55.3 shared among such clusters, each in the continuum.", "cluster": {"centre": "Si2", "centre's_charge": 1.74, "centre's_neighbours": [{"atoms": "Si2–O5", "group": "OH, which leaves", "length_ang": 1.668, "bond_order": 0.74, "charge": -0.92, "hydrogen_bonds_accepted": 0}, {"atoms": "Si2–C1", "group": "CH₃", "length_ang": 1.849, "bond_order": 0.83, "charge": -0.93, "angle_from_the_leaving_atom": 106}, {"atoms": "Si2–C3", "group": "CH₃", "length_ang": 1.857, "bond_order": 0.8, "charge": -0.94, "angle_from_the_leaving_atom": 110}, {"atoms": "Si2–O4", "group": "OH", "length_ang": 1.668, "bond_order": 0.74, "charge": -0.92, "hydrogen_bonds_accepted": 0, "angle_from_the_leaving_atom": 110}], "highest_filled_eV": -10.526, "lowest_empty_eV": 0.818}, "etchant_with_its_waters": {"molecules": "4 H₂O", "highest_filled_eV": -11.552}}, "mechanism": "associative: the centre takes a new group, and the bond breaks afterwards", "lowest_path_found": [{"point": "the reactants' complex", "molecules": "SiC₂H₈O₂ + 4 H₂O", "free_energy_at_25_C_kJ_per_mol": {"ωB97M-V": 12.5, "PBE0-D3(BJ)": 8.1, "r²SCAN-D4": 7.0, "LC-ωPBE-D3(BJ)": 12.9, "CCSD(T)": 14.5, "ωB97M-V in C-PCM": 9.6}, "energy_without_thermal_terms_by_ωB97M-V_kJ_per_mol": -36.3, "centre": "Si2", "centre's_charge": 1.71, "centre's_neighbours": [{"atoms": "Si2–O5", "group": "OH, which leaves", "length_ang": 1.669, "bond_order": 0.73, "charge": -0.9, "hydrogen_bonds_accepted": 1}, {"atoms": "Si2–C1", "group": "CH₃", "length_ang": 1.853, "bond_order": 0.82, "charge": -0.92, "angle_from_the_leaving_atom": 106}, {"atoms": "Si2–C3", "group": "CH₃", "length_ang": 1.853, "bond_order": 0.82, "charge": -0.92, "angle_from_the_leaving_atom": 111}, {"atoms": "Si2–O4", "group": "OH", "length_ang": 1.669, "bond_order": 0.73, "charge": -0.9, "hydrogen_bonds_accepted": 1, "angle_from_the_leaving_atom": 109}]}, {"point": "saddle 1", "what": "Between the two ends of its descents, Si2–O7 forms, H17 moves from O7 to O8, H18 moves from O6 to O5 and H22 moves from O8 to O6.", "unstable_mode_per_cm": "314i", "that_mode_mostly_changes": ["O8–H22", "O6–H22"], "free_energy_at_25_C_kJ_per_mol": {"ωB97M-V": 130.9, "PBE0-D3(BJ)": 124.3, "r²SCAN-D4": 114.6, "LC-ωPBE-D3(BJ)": 128.3, "CCSD(T)": 140.7, "ωB97M-V in C-PCM": 139.1}, "energy_without_thermal_terms_by_ωB97M-V_kJ_per_mol": 85.2, "centre": "Si2", "centre's_charge": 1.67, "centre's_neighbours": [{"atoms": "Si2–O5", "group": "OH, which leaves", "length_ang": 1.748, "bond_order": 0.62, "charge": -0.84, "hydrogen_bonds_accepted": 1}, {"atoms": "Si2–C1", "group": "CH₃", "length_ang": 1.887, "bond_order": 0.79, "charge": -0.9, "angle_from_the_leaving_atom": 119}, {"atoms": "Si2–C3", "group": "CH₃", "length_ang": 1.886, "bond_order": 0.78, "charge": -0.91, "angle_from_the_leaving_atom": 120}, {"atoms": "Si2–O4", "group": "OH", "length_ang": 1.836, "bond_order": 0.5, "charge": -0.92, "hydrogen_bonds_accepted": 1, "angle_from_the_leaving_atom": 84}, {"atoms": "Si2–O7", "group": "OH", "length_ang": 1.854, "bond_order": 0.48, "charge": -0.88, "hydrogen_bonds_accepted": 1, "angle_from_the_leaving_atom": 86}], "other_changing_bonds": [{"atoms": "O5–H18", "length_ang": 1.479, "bond_order": 0.21}, {"atoms": "O6–H18", "length_ang": 1.048, "bond_order": 0.62}, {"atoms": "O6–H22", "length_ang": 1.122, "bond_order": 0.51}, {"atoms": "O7–H17", "length_ang": 1.497, "bond_order": 0.22}, {"atoms": "O8–H17", "length_ang": 1.043, "bond_order": 0.63}, {"atoms": "O8–H22", "length_ang": 1.322, "bond_order": 0.33}]}, {"point": "intermediate 1", "what": "an adduct", "molecules": "SiC₂H₁₀O₃ + 3 H₂O", "free_energy_at_25_C_kJ_per_mol": {"ωB97M-V": 119.7, "PBE0-D3(BJ)": 119.0, "r²SCAN-D4": 112.2, "LC-ωPBE-D3(BJ)": 122.0, "CCSD(T)": 124.5, "ωB97M-V in C-PCM": 118.0}, "energy_without_thermal_terms_by_ωB97M-V_kJ_per_mol": 68.3, "centre": "Si2", "centre's_charge": 1.69, "centre's_neighbours": [{"atoms": "Si2–O5", "group": "OH₂, which leaves", "length_ang": 1.83, "bond_order": 0.5, "charge": -0.69, "hydrogen_bonds_accepted": 0}, {"atoms": "Si2–C1", "group": "CH₃", "length_ang": 1.883, "bond_order": 0.8, "charge": -0.91, "angle_from_the_leaving_atom": 118}, {"atoms": "Si2–C3", "group": "CH₃", "length_ang": 1.88, "bond_order": 0.79, "charge": -0.91, "angle_from_the_leaving_atom": 120}, {"atoms": "Si2–O4", "group": "OH", "length_ang": 1.814, "bond_order": 0.52, "charge": -0.93, "hydrogen_bonds_accepted": 1, "angle_from_the_leaving_atom": 81}, {"atoms": "Si2–O7", "group": "OH", "length_ang": 1.799, "bond_order": 0.54, "charge": -0.9, "hydrogen_bonds_accepted": 1, "angle_from_the_leaving_atom": 84}]}, {"point": "saddle 2", "what": "Between the two ends of its descents, H17 moves from O5 to O7.", "unstable_mode_per_cm": "539i", "that_mode_mostly_changes": ["O7–H17", "O5–H17"], "free_energy_at_25_C_kJ_per_mol": {"ωB97M-V": 122.6, "PBE0-D3(BJ)": 118.7, "r²SCAN-D4": 111.3, "LC-ωPBE-D3(BJ)": 121.8, "CCSD(T)": 129.7, "ωB97M-V in C-PCM": 126.7}, "energy_without_thermal_terms_by_ωB97M-V_kJ_per_mol": 83.1, "note": "By ωB97M-V, with the thermal terms, it lies under a neighbouring minimum, and so is no barrier from that side.", "centre": "Si2", "centre's_charge": 1.68, "centre's_neighbours": [{"atoms": "Si2–O5", "group": "OH, which leaves", "length_ang": 1.789, "bond_order": 0.55, "charge": -0.76, "hydrogen_bonds_accepted": 1}, {"atoms": "Si2–C1", "group": "CH₃", "length_ang": 1.885, "bond_order": 0.78, "charge": -0.91, "angle_from_the_leaving_atom": 120}, {"atoms": "Si2–C3", "group": "CH₃", "length_ang": 1.888, "bond_order": 0.78, "charge": -0.91, "angle_from_the_leaving_atom": 119}, {"atoms": "Si2–O4", "group": "OH", "length_ang": 1.824, "bond_order": 0.51, "charge": -0.9, "hydrogen_bonds_accepted": 1, "angle_from_the_leaving_atom": 85}, {"atoms": "Si2–O8", "group": "OH", "length_ang": 1.809, "bond_order": 0.53, "charge": -0.99, "hydrogen_bonds_accepted": 0, "angle_from_the_leaving_atom": 82}], "other_changing_bonds": [{"atoms": "O5–H17", "length_ang": 1.209, "bond_order": 0.41}, {"atoms": "O7–H17", "length_ang": 1.206, "bond_order": 0.42}]}, {"point": "intermediate 2", "what": "an adduct", "molecules": "SiC₂H₉O₃⁻ + H₃O⁺ + 2 H₂O", "free_energy_at_25_C_kJ_per_mol": {"ωB97M-V": 136.8, "PBE0-D3(BJ)": 132.4, "r²SCAN-D4": 122.7, "LC-ωPBE-D3(BJ)": 137.9, "CCSD(T)": 146.9, "ωB97M-V in C-PCM": 141.1}, "energy_without_thermal_terms_by_ωB97M-V_kJ_per_mol": 74.6, "centre": "Si2", "centre's_charge": 1.66, "centre's_neighbours": [{"atoms": "Si2–O5", "group": "OH, which leaves", "length_ang": 1.771, "bond_order": 0.6, "charge": -0.84, "hydrogen_bonds_accepted": 1}, {"atoms": "Si2–C1", "group": "CH₃", "length_ang": 1.895, "bond_order": 0.78, "charge": -0.9, "angle_from_the_leaving_atom": 130}, {"atoms": "Si2–C3", "group": "CH₃", "length_ang": 1.878, "bond_order": 0.79, "charge": -0.91, "angle_from_the_leaving_atom": 113}, {"atoms": "Si2–O4", "group": "OH", "length_ang": 1.82, "bond_order": 0.52, "charge": -0.91, "hydrogen_bonds_accepted": 1, "angle_from_the_leaving_atom": 85}, {"atoms": "Si2–O8", "group": "OH", "length_ang": 1.855, "bond_order": 0.49, "charge": -0.93, "hydrogen_bonds_accepted": 1, "angle_from_the_leaving_atom": 83}], "imaginary_modes_counted_as_real_per_cm": ["40i"]}, {"point": "saddle 3", "what": "Between the two ends of its descents, H18 moves from O6 to O4.", "unstable_mode_per_cm": "547i", "that_mode_mostly_changes": ["O6–H18", "O4–H18"], "free_energy_at_25_C_kJ_per_mol": {"ωB97M-V": 125.8, "PBE0-D3(BJ)": 121.6, "r²SCAN-D4": 114.8, "LC-ωPBE-D3(BJ)": 125.5, "CCSD(T)": 133.6, "ωB97M-V in C-PCM": 131.0}, "energy_without_thermal_terms_by_ωB97M-V_kJ_per_mol": 83.0, "note": "By ωB97M-V, with the thermal terms, it lies under a neighbouring minimum, and so is no barrier from that side.", "centre": "Si2", "centre's_charge": 1.67, "centre's_neighbours": [{"atoms": "Si2–O5", "group": "OH, which leaves", "length_ang": 1.83, "bond_order": 0.5, "charge": -0.9, "hydrogen_bonds_accepted": 1}, {"atoms": "Si2–C1", "group": "CH₃", "length_ang": 1.885, "bond_order": 0.8, "charge": -0.9, "angle_from_the_leaving_atom": 92}, {"atoms": "Si2–C3", "group": "CH₃", "length_ang": 1.888, "bond_order": 0.79, "charge": -0.91, "angle_from_the_leaving_atom": 90}, {"atoms": "Si2–O4", "group": "OH₂", "length_ang": 1.803, "bond_order": 0.53, "charge": -0.76, "hydrogen_bonds_accepted": 0, "angle_from_the_leaving_atom": 85}, {"atoms": "Si2–O7", "group": "OH", "length_ang": 1.801, "bond_order": 0.55, "charge": -0.98, "hydrogen_bonds_accepted": 0, "angle_from_the_leaving_atom": 172}], "other_changing_bonds": [{"atoms": "O4–H18", "length_ang": 1.195, "bond_order": 0.43}, {"atoms": "O6–H18", "length_ang": 1.224, "bond_order": 0.41}], "other_imaginary_modes_counted_as_real_per_cm": ["26i"]}, {"point": "intermediate 3", "what": "an adduct", "molecules": "SiC₂H₁₀O₃ + 3 H₂O", "free_energy_at_25_C_kJ_per_mol": {"ωB97M-V": 120.7, "PBE0-D3(BJ)": 120.1, "r²SCAN-D4": 113.3, "LC-ωPBE-D3(BJ)": 123.1, "CCSD(T)": 125.5, "ωB97M-V in C-PCM": 119.2}, "energy_without_thermal_terms_by_ωB97M-V_kJ_per_mol": 68.1, "centre": "Si2", "centre's_charge": 1.68, "centre's_neighbours": [{"atoms": "Si2–O5", "group": "OH, which leaves", "length_ang": 1.814, "bond_order": 0.52, "charge": -0.93, "hydrogen_bonds_accepted": 1}, {"atoms": "Si2–C1", "group": "CH₃", "length_ang": 1.883, "bond_order": 0.8, "charge": -0.91, "angle_from_the_leaving_atom": 94}, {"atoms": "Si2–C3", "group": "CH₃", "length_ang": 1.88, "bond_order": 0.79, "charge": -0.91, "angle_from_the_leaving_atom": 94}, {"atoms": "Si2–O4", "group": "OH", "length_ang": 1.799, "bond_order": 0.54, "charge": -0.9, "hydrogen_bonds_accepted": 1, "angle_from_the_leaving_atom": 166}, {"atoms": "Si2–O7", "group": "OH₂", "length_ang": 1.83, "bond_order": 0.5, "charge": -0.69, "hydrogen_bonds_accepted": 0, "angle_from_the_leaving_atom": 81}]}, {"point": "saddle 4", "what": "Between the two ends of its descents, Si2–O5 breaks, H20 moves from O8 to O9, H24 moves from O9 to O7 and H25 moves from O7 to O5.", "unstable_mode_per_cm": "290i", "that_mode_mostly_changes": ["O7–H24", "O9–H24"], "free_energy_at_25_C_kJ_per_mol": {"ωB97M-V": 130.0, "PBE0-D3(BJ)": 123.2, "r²SCAN-D4": 113.9, "LC-ωPBE-D3(BJ)": 127.6, "CCSD(T)": 139.4, "ωB97M-V in C-PCM": 138.3}, "energy_without_thermal_terms_by_ωB97M-V_kJ_per_mol": 84.2, "centre": "Si2", "centre's_charge": 1.66, "centre's_neighbours": [{"atoms": "Si2–O5", "group": "OH, which leaves", "length_ang": 1.853, "bond_order": 0.48, "charge": -0.88, "hydrogen_bonds_accepted": 1}, {"atoms": "Si2–C1", "group": "CH₃", "length_ang": 1.889, "bond_order": 0.79, "charge": -0.91, "angle_from_the_leaving_atom": 90}, {"atoms": "Si2–C3", "group": "CH₃", "length_ang": 1.887, "bond_order": 0.79, "charge": -0.9, "angle_from_the_leaving_atom": 91}, {"atoms": "Si2–O4", "group": "OH", "length_ang": 1.833, "bond_order": 0.51, "charge": -0.91, "hydrogen_bonds_accepted": 1, "angle_from_the_leaving_atom": 176}, {"atoms": "Si2–O8", "group": "OH", "length_ang": 1.748, "bond_order": 0.61, "charge": -0.83, "hydrogen_bonds_accepted": 1, "angle_from_the_leaving_atom": 87}], "other_changing_bonds": [{"atoms": "O5–H25", "length_ang": 1.49, "bond_order": 0.22}, {"atoms": "O7–H24", "length_ang": 1.322, "bond_order": 0.33}, {"atoms": "O7–H25", "length_ang": 1.044, "bond_order": 0.63}, {"atoms": "O8–H20", "length_ang": 1.467, "bond_order": 0.22}, {"atoms": "O9–H20", "length_ang": 1.05, "bond_order": 0.61}, {"atoms": "O9–H24", "length_ang": 1.12, "bond_order": 0.51}]}, {"point": "the products' complex", "molecules": "SiC₂H₈O₂ + 4 H₂O", "free_energy_at_25_C_kJ_per_mol": {"ωB97M-V": 12.7, "PBE0-D3(BJ)": 8.4, "r²SCAN-D4": 7.2, "LC-ωPBE-D3(BJ)": 13.2, "CCSD(T)": 14.7, "ωB97M-V in C-PCM": 10.1}, "energy_without_thermal_terms_by_ωB97M-V_kJ_per_mol": -36.3, "centre": "Si2", "centre's_charge": 1.71, "centre's_neighbours": [{"atoms": "Si2–O5", "group": "OH₂, which leaves", "length_ang": 3.689, "bond_order": 0, "charge": -0.79, "hydrogen_bonds_accepted": 1}, {"atoms": "Si2–C1", "group": "CH₃", "length_ang": 1.853, "bond_order": 0.82, "charge": -0.92}, {"atoms": "Si2–C3", "group": "CH₃", "length_ang": 1.853, "bond_order": 0.82, "charge": -0.92}, {"atoms": "Si2–O4", "group": "OH", "length_ang": 1.669, "bond_order": 0.73, "charge": -0.9, "hydrogen_bonds_accepted": 1}, {"atoms": "Si2–O8", "group": "OH", "length_ang": 1.669, "bond_order": 0.73, "charge": -0.9, "hydrogen_bonds_accepted": 1}]}], "barrier": {"at_25_C_kJ_per_mol": {"ωB97M-V": 136.8, "PBE0-D3(BJ)": 132.4, "r²SCAN-D4": 122.7, "LC-ωPBE-D3(BJ)": 137.9, "CCSD(T)": 146.9, "ωB97M-V in C-PCM": 141.1}, "range_over_the_methods_kJ_per_mol": 24.2, "that_range_as_percent_of_ωB97M-V's_barrier": 18, "by_ωB97M-V_it_runs": "from the separate reactants to intermediate 2", "its_parts_by_ωB97M-V_kJ_per_mol": {"energy_in_a_vacuum": 56.1, "the_continuum": 18.5, "zero_point_energy": 13.3, "thermal_enthalpy": -5.5, "minus_T_times_entropy": 54.4}, "the_same_rise_by_the_structures'_B3LYP-D4_kJ_per_mol": 142.3}, "rates": [{"celsius": 25, "barrier_by_ωB97M-V_kJ_per_mol": 136.8, "log10_of_the_rate_per_second_in_pure_water": {"ωB97M-V": -11.2, "PBE0-D3(BJ)": -10.4, "r²SCAN-D4": -8.7, "LC-ωPBE-D3(BJ)": -11.4, "CCSD(T)": -12.9, "ωB97M-V in C-PCM": -11.9}}, {"celsius": 80, "barrier_by_ωB97M-V_kJ_per_mol": 147.2, "log10_of_the_rate_per_second_in_pure_water": {"ωB97M-V": -8.9, "PBE0-D3(BJ)": -8.3, "r²SCAN-D4": -6.8, "LC-ωPBE-D3(BJ)": -9.1, "CCSD(T)": -10.4, "ωB97M-V in C-PCM": -9.5}}, {"celsius": 160, "barrier_by_ωB97M-V_kJ_per_mol": 162.6, "log10_of_the_rate_per_second_in_pure_water": {"ωB97M-V": -6.7, "PBE0-D3(BJ)": -6.1, "r²SCAN-D4": -5.0, "LC-ωPBE-D3(BJ)": -6.8, "CCSD(T)": -7.9, "ωB97M-V in C-PCM": -7.2}}], "another_path": {"mechanism": "direct: no adduct of the new group was found to lie on the path", "points": ["the reactants' complex", {"point": "saddle 5", "what": "Between the two ends of its descents, Si2–O8 forms, Si2–O5 breaks, H16 moves from O4 to O7, H21 moves from O7 to O6 and H23 moves from O6 to O5.", "unstable_mode_per_cm": "153i", "that_mode_mostly_changes": ["Si2–O5"], "free_energy_at_25_C_kJ_per_mol": {"ωB97M-V": 137.1, "PBE0-D3(BJ)": 136.6, "r²SCAN-D4": 130.4, "LC-ωPBE-D3(BJ)": 142.2, "CCSD(T)": 146.2, "ωB97M-V in C-PCM": 140.9}, "energy_without_thermal_terms_by_ωB97M-V_kJ_per_mol": 87.4, "centre": "Si2", "centre's_charge": 1.64, "centre's_neighbours": [{"atoms": "Si2–O5", "group": "OH₂, which leaves", "length_ang": 2.291, "bond_order": 0.22, "charge": -0.74, "hydrogen_bonds_accepted": 0}, {"atoms": "Si2–C1", "group": "CH₃", "length_ang": 1.863, "bond_order": 0.82, "charge": -0.91, "angle_from_the_leaving_atom": 87}, {"atoms": "Si2–C3", "group": "CH₃", "length_ang": 1.866, "bond_order": 0.81, "charge": -0.92, "angle_from_the_leaving_atom": 86}, {"atoms": "Si2–O4", "group": "O", "length_ang": 1.596, "bond_order": 1.0, "charge": -1.06, "hydrogen_bonds_accepted": 2, "angle_from_the_leaving_atom": 91}, {"atoms": "Si2–O8", "group": "OH₂", "length_ang": 2.046, "bond_order": 0.32, "charge": -0.7, "hydrogen_bonds_accepted": 0, "angle_from_the_leaving_atom": 176}]}, "the products' complex"], "barrier_at_25_C_kJ_per_mol": {"ωB97M-V": 137.1, "PBE0-D3(BJ)": 136.6, "r²SCAN-D4": 130.4, "LC-ωPBE-D3(BJ)": 142.2, "CCSD(T)": 146.2, "ωB97M-V in C-PCM": 140.9}}, "other_saddles_or_held_points": {"about": "These are the structures' own B3LYP-D4 energies, with no thermal terms, above the reactants' complex. None is on the paths above.", "list": [{"between": ["the reactants' complex", "intermediate 3"], "is_a_saddle": true, "energy_kJ_per_mol": 123.2, "changing_bonds_ang": ["Si–O 1.91"]}, {"between": ["the products' complex", "intermediate 1"], "is_a_saddle": true, "energy_kJ_per_mol": 123.2, "changing_bonds_ang": ["Si–O 1.91"]}, {"between": ["the products' complex", "intermediate 2"], "is_a_saddle": true, "energy_kJ_per_mol": 127.6, "changing_bonds_ang": ["Si–O 1.82", "O–H 1.23", "O–H 1.20"]}, {"between": ["the reactants' complex", "intermediate 2"], "is_a_saddle": true, "energy_kJ_per_mol": 132.1, "changing_bonds_ang": ["Si–O 1.92", "O–H 1.23", "O–H 1.06", "O–H 1.20", "O–H 1.48"]}]}, "starts_in_the_search": 9291, "series": ["Si–OH, with OH or CH₃ on the centre, in which what changes is the number of CH₃ groups on the centre", "Si(CH₃)₂(OH)–OH with each etchant"], "structures_ang": {"the separate cluster": ["C 1.542 0.029 0.908", "Si 0.007 0.351 -0.070", "C -1.054 -1.139 -0.388", "O 0.514 1.004 -1.518", "O -0.861 1.484 0.795", "H 1.293 -0.378 1.901", "H 2.119 0.958 1.053", "H 2.187 -0.698 0.390", "H -1.390 -1.589 0.561", "H -0.496 -1.903 -0.954", "H -1.950 -0.868 -0.972", "H -0.137 1.092 -2.231", "H -1.775 1.659 0.525"], "the reactants' complex": ["C -2.218 -0.007 1.260", "Si -0.394 0.021 0.935", "C 0.665 0.095 2.455", "O 0.084 -1.351 0.115", "O -0.125 1.351 -0.037", "O -1.337 1.072 -2.502", "O 2.487 1.584 -0.737", "O 2.706 -1.152 -0.730", "O -1.255 -1.658 -2.226", "H -2.489 -0.876 1.881", "H -2.783 -0.070 0.316", "H -2.535 0.906 1.789", "H 1.734 0.127 2.187", "H 0.433 0.994 3.048", "H 0.497 -0.789 3.091", "H -0.414 -1.551 -0.723", "H 0.823 1.525 -0.280", "H -0.939 1.272 -1.620", "H -2.217 1.479 -2.481", "H 2.697 0.617 -0.724", "H 3.035 1.973 -0.039", "H 1.789 -1.321 -0.402", "H 3.289 -1.531 -0.055", "H -2.147 -2.017 -2.109", "H -1.385 -0.694 -2.411"], "saddle 1": ["C -0.485 -1.669 -2.184", "Si -0.102 -0.463 -0.785", "C 1.674 0.016 -0.371", "O -0.377 1.037 -1.808", "O -1.414 0.166 0.185", "O -0.959 0.621 2.625", "O -0.021 -1.838 0.456", "O 0.614 -1.221 2.828", "O 0.034 3.352 -0.517", "H -1.510 -2.062 -2.056", "H 0.194 -2.537 -2.153", "H -0.429 -1.215 -3.185", "H 2.258 -0.804 0.072", "H 1.663 0.850 0.352", "H 2.203 0.381 -1.266", "H 0.139 1.028 -2.626", "H 0.430 -1.536 1.851", "H -1.187 0.483 1.612", "H -0.123 2.502 -1.018", "H 1.541 -0.934 2.856", "H -0.856 -2.322 0.538", "H -0.187 -0.170 2.821", "H -0.536 1.494 2.708", "H -0.745 3.896 -0.702", "H -1.819 0.943 -0.231"], "intermediate 1": ["C -0.286 0.241 2.607", "Si 0.219 -0.211 0.849", "C 1.961 -0.762 0.407", "O -0.423 -1.903 0.962", "O -1.058 -0.110 -0.458", "O -0.944 1.471 -2.501", "O 0.584 1.487 0.380", "O 1.631 2.099 -1.970", "O -2.158 -2.503 -0.890", "H 0.335 1.051 3.019", "H -1.330 0.602 2.594", "H -0.251 -0.620 3.292", "H 2.279 -1.608 1.037", "H 2.705 0.043 0.492", "H 1.970 -1.122 -0.636", "H -0.047 -2.397 1.703", "H -1.568 -0.925 -0.729", "H -1.053 0.955 -3.315", "H -1.002 0.541 -1.243", "H 1.319 1.904 -1.036", "H -0.136 2.115 0.540", "H 0.004 1.767 -2.494", "H 1.869 3.038 -1.973", "H -1.560 -2.567 -0.094", "H -3.060 -2.586 -0.545"], "saddle 2": ["C 1.375 -2.061 0.455", "Si 0.726 -0.414 1.106", "C 0.067 -0.258 2.868", "O -0.925 -0.778 0.420", "O 0.678 1.024 0.043", "O -2.254 2.825 -2.356", "O -0.221 1.088 -2.197", "O 2.369 0.233 1.499", "O -1.179 -1.368 -2.121", "H 0.593 -2.829 0.355", "H 2.176 -2.456 1.099", "H 1.819 -1.904 -0.544", "H -0.418 0.728 2.985", "H 0.859 -0.321 3.631", "H -0.697 -1.020 3.087", "H -1.575 -0.076 0.574", "H 0.211 1.066 -1.071", "H 1.502 1.535 0.083", "H -1.941 3.724 -2.544", "H -2.752 2.908 -1.527", "H -0.601 0.168 -2.336", "H -0.985 1.731 -2.243", "H 2.790 -0.256 2.218", "H -0.527 -2.044 -2.360", "H -1.088 -1.244 -1.123"], "intermediate 2": ["C 0.530 -1.576 0.270", "Si -0.196 0.028 0.971", "C -0.549 0.062 2.816", "O -1.841 -0.512 0.408", "O -0.594 1.553 0.163", "O 2.215 0.927 -1.564", "O -0.252 1.216 -2.300", "O 1.494 0.788 1.046", "O -1.733 -0.875 -2.235", "H -0.181 -2.415 0.316", "H 1.447 -1.863 0.810", "H 0.814 -1.439 -0.787", "H -0.995 1.032 3.096", "H 0.368 -0.060 3.415", "H -1.261 -0.725 3.108", "H -2.522 0.164 0.534", "H -0.495 1.460 -1.307", "H 0.070 2.228 0.375", "H 2.037 0.860 -0.578", "H 0.745 1.020 -2.203", "H -0.763 0.336 -2.440", "H 2.676 0.107 -1.798", "H 2.124 0.233 1.527", "H -1.309 -1.728 -2.412", "H -1.827 -0.821 -1.233"], "saddle 3": ["C -2.872 -0.093 -1.301", "Si -1.305 -0.182 -0.255", "C -0.985 0.791 1.330", "O 0.033 -1.224 -0.866", "O -0.510 1.140 -1.238", "O 2.334 -0.547 -0.554", "O -1.909 -1.633 0.625", "O 2.770 -1.270 1.992", "O 1.857 2.044 -0.594", "H -2.627 -0.234 -2.368", "H -3.313 0.915 -1.215", "H -3.636 -0.832 -1.022", "H -1.867 0.758 1.990", "H -0.158 0.315 1.886", "H -0.713 1.843 1.161", "H -0.059 -2.144 -0.568", "H -0.488 0.948 -2.187", "H 1.173 -0.890 -0.736", "H 2.308 0.459 -0.574", "H -1.372 -1.870 1.396", "H 0.917 1.781 -0.861", "H 2.551 -0.799 0.387", "H 3.592 -0.933 2.382", "H 2.064 -0.884 2.536", "H 2.214 2.541 -1.346"], "intermediate 3": ["C -1.712 -1.119 -1.650", "Si -0.555 0.025 -0.701", "C -0.841 1.879 -0.581", "O -1.367 -0.251 0.880", "O 0.629 0.172 -2.068", "O 3.048 -0.597 -1.462", "O 0.899 -0.725 0.116", "O 1.341 -0.637 2.662", "O -0.680 1.116 3.037", "H -1.371 -2.161 -1.514", "H -2.747 -1.063 -1.277", "H -1.712 -0.919 -2.733", "H -0.953 2.326 -1.582", "H -1.717 2.144 0.028", "H 0.045 2.350 -0.121", "H -1.443 -1.182 1.138", "H 0.213 0.464 -2.890", "H 3.284 -1.450 -1.857", "H 2.259 -0.272 -1.977", "H 1.043 -0.700 1.127", "H 1.782 -0.757 -0.352", "H 2.216 -0.255 2.831", "H 0.686 0.041 2.975", "H -1.313 0.931 3.746", "H -1.033 0.639 2.228"], "saddle 4": ["C -0.989 1.816 -0.309", "Si 0.297 0.438 -0.431", "C 2.094 0.692 -0.949", "O -0.178 0.066 -2.162", "O 0.745 0.698 1.348", "O 0.989 -2.068 -3.298", "O -1.042 0.454 3.116", "O -0.190 -1.178 0.020", "O -1.664 -1.618 2.008", "H -0.768 2.593 -1.060", "H -1.044 2.299 0.677", "H -1.990 1.422 -0.554", "H 2.388 1.734 -0.739", "H 2.285 0.492 -2.013", "H 2.765 0.053 -0.350", "H -1.136 0.022 -2.300", "H -1.719 1.140 3.005", "H 0.560 -1.270 -2.878", "H -1.340 -2.385 2.511", "H -1.045 -1.501 1.167", "H 1.726 -2.286 -2.709", "H -0.460 -1.703 -0.750", "H 1.471 0.129 1.642", "H -1.460 -0.688 2.598", "H -0.297 0.649 2.411"], "the products' complex": ["C -1.565 1.160 -1.758", "Si -0.247 0.981 -0.467", "C 0.623 2.554 -0.019", "O 0.946 -0.069 -0.979", "O 0.733 -0.196 2.889", "O -2.032 -2.177 0.272", "O 2.738 -0.610 1.058", "O -1.004 0.321 0.866", "O -0.045 -2.522 -1.591", "H -2.020 0.184 -1.991", "H -2.363 1.836 -1.410", "H -1.144 1.574 -2.688", "H 1.135 2.982 -0.897", "H -0.094 3.301 0.359", "H 1.378 2.376 0.764", "H 0.634 -0.966 -1.275", "H 0.956 0.580 3.424", "H -1.944 -2.751 1.048", "H -0.806 -2.506 -0.957", "H 2.167 -0.464 0.265", "H -1.723 -1.288 0.572", "H 3.022 -1.535 0.999", "H -0.427 0.168 1.661", "H 1.531 -0.361 2.326", "H -0.450 -2.573 -2.470"], "saddle 5": ["C -2.230 0.483 1.351", "Si -0.626 0.410 0.406", "C 0.887 1.219 1.141", "O -0.530 -0.468 -0.923", "O -0.085 -1.418 1.678", "O 2.404 -2.123 0.884", "O 1.830 -1.316 -1.634", "O -1.103 2.128 -0.596", "O -1.152 0.984 -2.979", "H -2.420 -0.428 1.934", "H -3.066 0.630 0.649", "H -2.221 1.340 2.044", "H 0.632 2.221 1.524", "H 1.658 1.344 0.363", "H 1.321 0.640 1.968", "H 0.899 -0.997 -1.390", "H 1.698 -2.036 -2.268", "H 2.584 -3.075 0.907", "H -0.879 0.291 -2.291", "H -0.529 2.900 -0.460", "H 2.285 -1.901 -0.078", "H -1.125 1.943 -1.580", "H 0.823 -1.742 1.430", "H -0.372 1.120 -3.537", "H -0.682 -2.150 1.459"]}, "run_times": ["search by a learned potential (OrbMol-v2) plus a model of solvation (25 atoms): 628 s on 32 vCPUs (AMD EPYC).", "convergence of saddles, with the descents to their ends, by B3LYP-D4 in C-PCM water, in PySCF, 9 runs (25 atoms): 422 to 599 s each on 8 vCPUs (AMD EPYC, Intel Xeon).", "relaxation of the lowest candidates by B3LYP-D4 in C-PCM water, in PySCF, 5 runs (25 atoms): 284 to 411 s each on 8 vCPUs (AMD EPYC, Intel Xeon).", "vibrations by B3LYP-D4 in C-PCM water, in PySCF, 10 runs (25 atoms): 437 to 753 s each on 16 vCPUs (AMD EPYC, Intel Xeon).", "def2-TZVPD single points in PySCF, in four functionals in SMD water, and in ωB97M-V also in C-PCM and a vacuum, 15 runs (3 to 25 atoms): 18 to 740 s each on 4 vCPUs (AMD EPYC).", "search by a learned potential (OrbMol-v2) plus a model of solvation, 2 runs (12 to 13 atoms): 90 to 287 s each on 16 vCPUs (AMD EPYC).", "relaxation of the lowest candidates by B3LYP-D4 in C-PCM water, in PySCF, 3 runs (3 to 13 atoms): 17 to 133 s each on 4 vCPUs (AMD EPYC).", "vibrations by B3LYP-D4 in C-PCM water, in PySCF, 3 runs (3 to 13 atoms): 7 to 235 s each on 4 vCPUs (AMD EPYC, Intel Xeon).", "search by a learned potential (OrbMol-v2) plus a model of solvation (3 atoms): 10 s on 4 vCPUs (AMD EPYC)."]}